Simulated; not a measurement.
{"series": "The 180° wall on (110), with the tetragonal pattern reversed and the polar layers in register, moving so that the threefold oxygens pass through the cations' plane, into the next tetrahedron along c, in Hf₀.₅Zr₀.₅O₂ (ordered, in planes that alternate along c), on its own relaxed lattice, with a defect at (0.5, 0.5, 0) of the non-polar parent's cell, in a supercell of 216 sites", "what_changes": "the defect", "about": "These values are gathered from the members' own records, and the series may have further members that aren't given here. A pair of members is compared in the methods that have both. The methods disagree on it if two put it in opposite orders, each by more than any stated margin, and it's otherwise too close to tell if one is within that margin. Signs are counted likewise. A percentage is null where the mean size is within the margin. Agreement between methods doesn't show that they're right.", "quantities": [{"quantity": "the defect's binding energy to the wall, in eV", "methods_and_checks": ["Plane-wave PAW DFT at 0 K in the DFT code. The structures are r²SCAN+rVV10's, and the other methods are single points on those, scaled to their own lattices. No measured binding energy was found. In cells of 1.5 to 2.25 times the area, those of 54 cases in wurtzites changed on average by 7% of their mean size (one more took another form), three in PbTiO₃ by 27% and nine in HfO₂ by 23%."], "members": [{"member": "Al in place of Hf, with a charge of −1", "note": "The clean barrier in this cell is 20% above that of the same wall in its narrowest cell, for equal areas.", "r²SCAN+rVV10": 0.156, "r²SCAN": 0.127, "PBEsol": 0.145, "LDA": 0.203, "HSE06": 0.125}, {"member": "Gd in place of Hf, with a charge of −1", "note": "The clean barrier in this cell is 20% above that of the same wall in its narrowest cell, for equal areas.", "r²SCAN+rVV10": 0.169, "r²SCAN": 0.151, "PBEsol": 0.142, "LDA": 0.162, "HSE06": 0.149}, {"member": "La in place of Hf, with a charge of −1", "note": "The clean barrier in this cell is 20% above that of the same wall in its narrowest cell, for equal areas.", "r²SCAN+rVV10": 0.369, "r²SCAN": 0.341, "PBEsol": 0.32, "LDA": 0.36, "HSE06": 0.331}, {"member": "Si in place of Hf, neutral", "note": "The clean barrier in this cell is 20% above that of the same wall in its narrowest cell, for equal areas.", "r²SCAN+rVV10": 0.333, "r²SCAN": 0.379, "PBEsol": 0.28, "LDA": 0.266, "HSE06": 0.404}, {"member": "Y in place of Hf, with a charge of −1", "note": "The clean barrier in this cell is 20% above that of the same wall in its narrowest cell, for equal areas.", "r²SCAN+rVV10": 0.107, "r²SCAN": 0.094, "PBEsol": 0.091, "LDA": 0.106, "HSE06": 0.091}, {"member": "Zr in place of Hf, neutral", "note": "The clean barrier in this cell is 20% above that of the same wall in its narrowest cell, for equal areas.", "r²SCAN+rVV10": 0.027, "r²SCAN": 0.025, "PBEsol": 0.022, "LDA": 0.024, "HSE06": 0.02}], "agreement": {"margin": 0.02, "all methods": {"on_each_member's_sign": {"agree": 5, "disagree": 0, "too_close_to_tell": 1}, "on_each_pair's_order": {"agree": 13, "disagree": 2}}, "r²SCAN against r²SCAN+rVV10": {"on_each_member's_sign": {"agree": 6, "disagree": 0}, "on_each_pair's_order": {"agree": 13, "disagree": 1, "too_close_to_tell": 1}, "mean_difference": -0.00733, "mean_absolute_difference_as_percent_of_the_mean_size": 11.7, "mean_absolute_difference_in_changes_between_members_as_percent_of_their_mean_size": 19.1}, "PBEsol against r²SCAN+rVV10": {"on_each_member's_sign": {"agree": 6, "disagree": 0}, "on_each_pair's_order": {"agree": 14, "disagree": 0, "too_close_to_tell": 1}, "mean_difference": -0.0268, "mean_absolute_difference_as_percent_of_the_mean_size": 13.9, "mean_absolute_difference_in_changes_between_members_as_percent_of_their_mean_size": 15.2}, "LDA against r²SCAN+rVV10": {"on_each_member's_sign": {"agree": 6, "disagree": 0}, "on_each_pair's_order": {"agree": 14, "disagree": 0, "too_close_to_tell": 1}, "mean_difference": -0.00667, "mean_absolute_difference_as_percent_of_the_mean_size": 11.5, "mean_absolute_difference_in_changes_between_members_as_percent_of_their_mean_size": 24.9}, "HSE06 against r²SCAN+rVV10": {"on_each_member's_sign": {"agree": 5, "disagree": 0, "too_close_to_tell": 1}, "on_each_pair's_order": {"agree": 13, "disagree": 1, "too_close_to_tell": 1}, "mean_difference": -0.00683, "mean_absolute_difference_as_percent_of_the_mean_size": 15.8, "mean_absolute_difference_in_changes_between_members_as_percent_of_their_mean_size": 25.9}}}, {"quantity": "the barrier of the step through the defect, as the mean of its two directions, less the clean wall's, in eV", "methods_and_checks": ["Plane-wave PAW DFT at 0 K in the DFT code. The structures are r²SCAN+rVV10's, and the other methods are single points on those, scaled to their own lattices. These barriers are for a periodic cell, and none has been checked against a measurement. In AlN eight defects' effects on one changed by 100% of their mean size, on average, in a cell of twice the area."], "members": [{"member": "Al in place of Hf, with a charge of −1", "note": "The clean barrier in this cell is 20% above that of the same wall in its narrowest cell, for equal areas.", "r²SCAN+rVV10": 0.144, "r²SCAN": 0.148, "PBEsol": 0.152, "LDA": 0.162, "HSE06": 0.157}, {"member": "Gd in place of Hf, with a charge of −1", "note": "The clean barrier in this cell is 20% above that of the same wall in its narrowest cell, for equal areas.", "r²SCAN+rVV10": 0.047, "r²SCAN": 0.046, "PBEsol": 0.035, "LDA": 0.035, "HSE06": 0.045}, {"member": "La in place of Hf, with a charge of −1", "note": "The clean barrier in this cell is 20% above that of the same wall in its narrowest cell, for equal areas.", "r²SCAN+rVV10": 0.148, "r²SCAN": 0.141, "PBEsol": 0.123, "LDA": 0.131, "HSE06": 0.137}, {"member": "Si in place of Hf, neutral", "note": "The clean barrier in this cell is 20% above that of the same wall in its narrowest cell, for equal areas. Band 4 has a well on its way. Between its images the highest climbs, upwards and downwards, are 0.50 and 0.51 eV in r²SCAN+rVV10, while the other values count only its top and its ends.", "r²SCAN+rVV10": 0.202, "r²SCAN": 0.281, "PBEsol": 0.181, "LDA": 0.13, "HSE06": 0.33}, {"member": "Y in place of Hf, with a charge of −1", "note": "The clean barrier in this cell is 20% above that of the same wall in its narrowest cell, for equal areas.", "r²SCAN+rVV10": 0.024, "r²SCAN": 0.035, "PBEsol": 0.021, "LDA": 0.006, "HSE06": 0.045}, {"member": "Zr in place of Hf, neutral", "note": "The clean barrier in this cell is 20% above that of the same wall in its narrowest cell, for equal areas.", "r²SCAN+rVV10": 0.003, "r²SCAN": 0.002, "PBEsol": 0.001, "LDA": 0.003, "HSE06": 0.0}], "agreement": {"margin": 0.02, "all methods": {"on_each_member's_sign": {"agree": 4, "disagree": 0, "too_close_to_tell": 2}, "on_each_pair's_order": {"agree": 10, "disagree": 1, "too_close_to_tell": 4}}, "r²SCAN against r²SCAN+rVV10": {"on_each_member's_sign": {"agree": 5, "disagree": 0, "too_close_to_tell": 1}, "on_each_pair's_order": {"agree": 13, "disagree": 0, "too_close_to_tell": 2}, "mean_difference": 0.0142, "mean_absolute_difference_as_percent_of_the_mean_size": 18.1, "mean_absolute_difference_in_changes_between_members_as_percent_of_their_mean_size": 32.2}, "PBEsol against r²SCAN+rVV10": {"on_each_member's_sign": {"agree": 5, "disagree": 0, "too_close_to_tell": 1}, "on_each_pair's_order": {"agree": 12, "disagree": 0, "too_close_to_tell": 3}, "mean_difference": -0.00917, "mean_absolute_difference_as_percent_of_the_mean_size": 12.5, "mean_absolute_difference_in_changes_between_members_as_percent_of_their_mean_size": 15.8}, "LDA against r²SCAN+rVV10": {"on_each_member's_sign": {"agree": 4, "disagree": 0, "too_close_to_tell": 2}, "on_each_pair's_order": {"agree": 11, "disagree": 1, "too_close_to_tell": 3}, "mean_difference": -0.0168, "mean_absolute_difference_as_percent_of_the_mean_size": 24.1, "mean_absolute_difference_in_changes_between_members_as_percent_of_their_mean_size": 34.8}, "HSE06 against r²SCAN+rVV10": {"on_each_member's_sign": {"agree": 5, "disagree": 0, "too_close_to_tell": 1}, "on_each_pair's_order": {"agree": 13, "disagree": 0, "too_close_to_tell": 2}, "mean_difference": 0.0243, "mean_absolute_difference_as_percent_of_the_mean_size": 31.3, "mean_absolute_difference_in_changes_between_members_as_percent_of_their_mean_size": 53.4}}}, {"quantity": "the highest climb to pass the defect, in the harder direction, less the clean wall's barrier, in eV", "methods_and_checks": ["Plane-wave PAW DFT at 0 K in the DFT code. The structures are r²SCAN+rVV10's, and the other methods are single points on those, scaled to their own lattices. These barriers are for a periodic cell, and none has been checked against a measurement. In AlN eight defects' effects on one changed by 100% of their mean size, on average, in a cell of twice the area."], "members": [{"member": "Al in place of Hf, with a charge of −1", "note": "The clean barrier in this cell is 20% above that of the same wall in its narrowest cell, for equal areas.", "r²SCAN+rVV10": 0.367, "r²SCAN": 0.383, "PBEsol": 0.347, "LDA": 0.361, "HSE06": 0.4}, {"member": "Gd in place of Hf, with a charge of −1", "note": "The clean barrier in this cell is 20% above that of the same wall in its narrowest cell, for equal areas.", "r²SCAN+rVV10": 0.211, "r²SCAN": 0.191, "PBEsol": 0.188, "LDA": 0.21, "HSE06": 0.197}, {"member": "La in place of Hf, with a charge of −1", "note": "The clean barrier in this cell is 20% above that of the same wall in its narrowest cell, for equal areas.", "r²SCAN+rVV10": 0.449, "r²SCAN": 0.418, "PBEsol": 0.402, "LDA": 0.445, "HSE06": 0.414}, {"member": "Si in place of Hf, neutral", "note": "The clean barrier in this cell is 20% above that of the same wall in its narrowest cell, for equal areas. Band 4 has a well on its way. Between its images the highest climbs, upwards and downwards, are 0.50 and 0.51 eV in r²SCAN+rVV10, while the other values count only its top and its ends.", "r²SCAN+rVV10": 0.708, "r²SCAN": 0.799, "PBEsol": 0.629, "LDA": 0.574, "HSE06": 0.861}, {"member": "Y in place of Hf, with a charge of −1", "note": "The clean barrier in this cell is 20% above that of the same wall in its narrowest cell, for equal areas.", "r²SCAN+rVV10": 0.139, "r²SCAN": 0.124, "PBEsol": 0.128, "LDA": 0.145, "HSE06": 0.128}, {"member": "Zr in place of Hf, neutral", "note": "The clean barrier in this cell is 20% above that of the same wall in its narrowest cell, for equal areas.", "r²SCAN+rVV10": 0.028, "r²SCAN": 0.026, "PBEsol": 0.023, "LDA": 0.025, "HSE06": 0.021}], "agreement": {"margin": 0.02, "all methods": {"on_each_member's_sign": {"agree": 6, "disagree": 0}, "on_each_pair's_order": {"agree": 14, "disagree": 0, "too_close_to_tell": 1}}, "r²SCAN against r²SCAN+rVV10": {"on_each_member's_sign": {"agree": 6, "disagree": 0}, "on_each_pair's_order": {"agree": 15, "disagree": 0}, "mean_difference": 0.0065, "mean_absolute_difference_as_percent_of_the_mean_size": 9.2, "mean_absolute_difference_in_changes_between_members_as_percent_of_their_mean_size": 16.3}, "PBEsol against r²SCAN+rVV10": {"on_each_member's_sign": {"agree": 6, "disagree": 0}, "on_each_pair's_order": {"agree": 15, "disagree": 0}, "mean_difference": -0.0308, "mean_absolute_difference_as_percent_of_the_mean_size": 9.7, "mean_absolute_difference_in_changes_between_members_as_percent_of_their_mean_size": 10.7}, "LDA against r²SCAN+rVV10": {"on_each_member's_sign": {"agree": 6, "disagree": 0}, "on_each_pair's_order": {"agree": 15, "disagree": 0}, "mean_difference": -0.0237, "mean_absolute_difference_as_percent_of_the_mean_size": 8.1, "mean_absolute_difference_in_changes_between_members_as_percent_of_their_mean_size": 16.0}, "HSE06 against r²SCAN+rVV10": {"on_each_member's_sign": {"agree": 6, "disagree": 0}, "on_each_pair's_order": {"agree": 14, "disagree": 0, "too_close_to_tell": 1}, "mean_difference": 0.0198, "mean_absolute_difference_as_percent_of_the_mean_size": 13.3, "mean_absolute_difference_in_changes_between_members_as_percent_of_their_mean_size": 24.2}}}]}